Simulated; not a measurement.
{"series": "Adsorption of the compounds MBr4 on hydroxylated α-Al₂O₃(0001), with 15.3 bridging OH per nm²", "what_changes": "the central atom M", "about": "These values are gathered from the members' own records, and the series may have further members that aren't given here. A pair of members is compared in the methods that have both. The methods disagree on it if two put it in opposite orders, each by more than any stated margin, and it's otherwise too close to tell if one is within that margin. Signs are counted likewise. A percentage is null where the mean size is within the margin. Agreement between methods doesn't show that they're right.", "quantities": [{"quantity": "adsorption energy, in eV", "methods_and_checks": ["Plane-wave PAW DFT, with one adsorbate in a periodic slab's cell. A learned potential proposed the poses, r²SCAN+rVV10 relaxed the best, and the other functionals took its lowest structure, which they relaxed again on metals and left as it was elsewhere, so another form may be lower in them. Each value is for the lowest structure found in which the adsorbate stays whole, counted from the clean slab and the free adsorbate, and is negative for binding. A member that reacted in every start, or in effect in its lowest structure, is missing. Reactions weren't searched for and no barrier was calculated, so a member with no remark on a lower product may be only metastable too. Members can also differ in their cell, as each one's coverage shows, and unlike surfaces in their slab's thickness and in how fully they're ended."], "members": [{"member": "SiBr4", "note": "0.7 per nm²; hydrogen-bonded; its class is unchecked against measurements", "r²SCAN+rVV10": -0.51, "rev-vdW-DF2": -0.46, "RPBE-D3": -0.58, "HSE06-D3": -0.7, "ωB97M-V": -0.56}, {"member": "TiBr4", "note": "0.7 per nm²; Ti bonded to the surface's O at 2.12 Å, hydrogen-bonded; its class is unchecked against measurements", "r²SCAN+rVV10": -1.51, "rev-vdW-DF2": -1.29, "RPBE-D3": -1.31, "HSE06-D3": -1.92, "ωB97M-V": -1.62}, {"member": "GeBr4", "note": "0.7 per nm²; hydrogen-bonded; its class is unchecked against measurements", "r²SCAN+rVV10": -0.54, "rev-vdW-DF2": -0.48, "RPBE-D3": -0.6, "HSE06-D3": -0.74, "ωB97M-V": -0.59}, {"member": "ZrBr4", "note": "0.7 per nm²; Zr bonded to the surface's O at 2.23 Å, hydrogen-bonded; its class is unchecked against measurements", "r²SCAN+rVV10": -2.75, "rev-vdW-DF2": -2.47, "RPBE-D3": -2.43, "HSE06-D3": -3.16, "ωB97M-V": -2.99}, {"member": "SnBr4", "note": "0.7 per nm²; Sn bonded to the surface's O at 2.21 Å, hydrogen-bonded; its class is unchecked against measurements", "r²SCAN+rVV10": -1.23, "rev-vdW-DF2": -1.03, "RPBE-D3": -0.91, "HSE06-D3": -1.43, "ωB97M-V": -1.12}, {"member": "HfBr4", "note": "0.7 per nm²; Hf bonded to the surface's O at 2.21 Å, hydrogen-bonded; its class is unchecked against measurements", "r²SCAN+rVV10": -2.73, "rev-vdW-DF2": -2.42, "RPBE-D3": -2.32, "HSE06-D3": -3.15, "ωB97M-V": -2.97}], "agreement": {"margin": 0.05, "all methods": {"on_each_member's_sign": {"agree": 6, "disagree": 0}, "on_each_pair's_order": {"agree": 13, "disagree": 0, "too_close_to_tell": 2}}, "rev-vdW-DF2 against r²SCAN+rVV10": {"on_each_member's_sign": {"agree": 6, "disagree": 0}, "on_each_pair's_order": {"agree": 13, "disagree": 0, "too_close_to_tell": 2}, "mean_difference": 0.187, "mean_absolute_difference_as_percent_of_the_mean_size": 12.1, "mean_absolute_difference_in_changes_between_members_as_percent_of_their_mean_size": 11.0}, "RPBE-D3 against r²SCAN+rVV10": {"on_each_member's_sign": {"agree": 6, "disagree": 0}, "on_each_pair's_order": {"agree": 13, "disagree": 0, "too_close_to_tell": 2}, "mean_difference": 0.187, "mean_absolute_difference_as_percent_of_the_mean_size": 14.9, "mean_absolute_difference_in_changes_between_members_as_percent_of_their_mean_size": 20.3}, "HSE06-D3 against r²SCAN+rVV10": {"on_each_member's_sign": {"agree": 6, "disagree": 0}, "on_each_pair's_order": {"agree": 13, "disagree": 0, "too_close_to_tell": 2}, "mean_difference": -0.305, "mean_absolute_difference_as_percent_of_the_mean_size": 19.7, "mean_absolute_difference_in_changes_between_members_as_percent_of_their_mean_size": 11.0}, "ωB97M-V against r²SCAN+rVV10": {"on_each_member's_sign": {"agree": 6, "disagree": 0}, "on_each_pair's_order": {"agree": 13, "disagree": 0, "too_close_to_tell": 2}, "mean_difference": -0.0967, "mean_absolute_difference_as_percent_of_the_mean_size": 8.6, "mean_absolute_difference_in_changes_between_members_as_percent_of_their_mean_size": 13.2}}}]}